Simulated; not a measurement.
{"formula": "Bi25O35(AsO4)", "space_group": "P1", "property": "Bader charges", "method": {"name": "r²SCAN, with Bader's analysis of the density", "program": "our DFT code", "known_error": "In our tests on over 100 crystals, our DFT code's and VASP's mean charges of an element differed by 0.01 e in the median, and by about 0.3 e at most, in perchlorates, where our DFT code's match a calculation with all the electrons."}, "notes": ["Sites are numbered by element in the order of the structure's list, and are given only where an element's atoms differ by 0.05 e or more.", "A Bader charge is not an oxidation state: in a salt it's usually smaller, and in an alloy it also counts how the atoms share the space.", "Our own script averages the atoms' charges, and gives any maximum of the density on a bond between two like atoms of a non-metal or metalloid to those atoms.", "Electrons between the atoms, as in an electride, count as an atom's unless the density has a maximum there.", "The values leave out spin–orbit coupling."], "caution": "The crystal's structure or ground state is in some doubt; see the notes after the results.", "structure": {"cell": {"a": 8.931, "b": 8.943, "c": 14.492, "alpha": 90.3, "beta": 90.35, "gamma": 109.74}, "sites": [["Bi", "1a", 0, 0, 0], ["Bi", "1a", 0.0009, 0.6707, 0.5268], ["Bi", "1a", 0.0014, 0.6615, 0.1719], ["Bi", "1a", 0.0905, 0.9031, 0.7522], ["Bi", "1a", 0.1301, 0.4449, 0.356], ["Bi", "1a", 0.158, 0.1175, 0.5233], ["Bi", "1a", 0.2091, 0.061, 0.2706], ["Bi", "1a", 0.237, 0.732, 0.9466], ["Bi", "1a", 0.249, 0.4078, 0.1135], ["Bi", "1a", 0.2838, 0.311, 0.8538], ["Bi", "1a", 0.3354, 0.6497, 0.6956], ["Bi", "1a", 0.4043, 0.8632, 0.4249], ["Bi", "1a", 0.4687, 0.8323, 0.1752], ["Bi", "1a", 0.4882, 0.4921, 0.4983], ["Bi", "1a", 0.492, 0.1656, 0.0216], ["Bi", "1a", 0.5034, 0.1713, 0.676], ["Bi", "1a", 0.5891, 0.3891, 0.2516], ["Bi", "1a", 0.6365, 0.9431, 0.8513], ["Bi", "1a", 0.659, 0.6256, 0.0187], ["Bi", "1a", 0.7097, 0.5691, 0.7732], ["Bi", "1a", 0.7291, 0.2346, 0.4512], ["Bi", "1a", 0.78, 0.7983, 0.3447], ["Bi", "1a", 0.8422, 0.1544, 0.1894], ["Bi", "1a", 0.9035, 0.3639, 0.9318], ["Bi", "1a", 0.9551, 0.3203, 0.6773], ["As", "1a", 0.7331, 0.8954, 0.5987], ["O", "1a", 0.0065, 0.3695, 0.0954], ["O", "1a", 0.0289, 0.5758, 0.6548], ["O", "1a", 0.0349, 0.1968, 0.9001], ["O", "1a", 0.0447, 0.203, 0.2846], ["O", "1a", 0.1288, 0.8928, 0.5971], ["O", "1a", 0.1682, 0.9499, 0.9166], ["O", "1a", 0.163, 0.9699, 0.41], ["O", "1a", 0.1853, 0.4618, 0.7848], ["O", "1a", 0.2282, 0.6549, 0.474], ["O", "1a", 0.2301, 0.7668, 0.0972], ["O", "1a", 0.2284, 0.1392, 0.7286], ["O", "1a", 0.2329, 0.1747, 0.0836], ["O", "1a", 0.2957, 0.3451, 0.4094], ["O", "1a", 0.297, 0.8312, 0.7736], ["O", "1a", 0.3086, 0.8246, 0.2842], ["O", "1a", 0.3177, 0.496, 0.9821], ["O", "1a", 0.414, 0.1939, 0.5434], ["O", "1a", 0.4752, 0.875, 0.9682], ["O", "1a", 0.5022, 0.4017, 0.718], ["O", "1a", 0.5226, 0.0785, 0.1541], ["O", "1a", 0.5321, 0.6924, 0.3999], ["O", "1a", 0.5343, 0.6953, 0.7938], ["O", "1a", 0.5403, 0.8881, 0.5984], ["O", "1a", 0.6037, 0.3917, 0.0965], ["O", "1a", 0.6646, 0.4465, 0.4185], ["O", "1a", 0.6613, 0.47, 0.91], ["O", "1a", 0.6798, 0.9565, 0.2856], ["O", "1a", 0.7165, 0.6338, 0.2282], ["O", "1a", 0.7298, 0.1565, 0.9758], ["O", "1a", 0.7305, 0.2887, 0.5975], ["O", "1a", 0.7387, 0.7068, 0.596], ["O", "1a", 0.7985, 0.332, 0.2729], ["O", "1a", 0.7945, 0.8418, 0.9093], ["O", "1a", 0.8059, 0.3306, 0.7859], ["O", "1a", 0.8244, 0.9933, 0.5029], ["O", "1a", 0.8282, 0.9913, 0.6947], ["O", "1a", 0.9113, 0.6856, 0.0409], ["O", "1a", 0.974, 0.3699, 0.468], ["O", "1a", 0.9966, 0.8919, 0.2189]], "relaxed_in": "r²SCAN", "starting_structure": "a guess, made by putting other elements into another crystal's structure, and relaxing or resizing it with learned potentials"}, "values": {"mean_charges_e": {"Bi": 1.82, "As": 2.75, "O": -1.24}, "charges_of_unlike_sites_e": {"Bi1": 1.84, "Bi2": 1.85, "Bi3": 1.81, "Bi4": 1.87, "Bi5": 1.75, "Bi6": 1.85, "Bi7": 1.79, "Bi8": 1.86, "Bi9": 1.62, "Bi10": 1.86, "Bi11": 1.86, "Bi12": 1.82, "Bi13": 1.75, "Bi14": 1.84, "Bi15": 1.85, "Bi16": 1.87, "Bi17": 1.72, "Bi18": 1.86, "Bi19": 1.83, "Bi20": 1.87, "Bi21": 1.83, "Bi22": 1.83, "Bi23": 1.82, "Bi24": 1.86, "Bi25": 1.86, "O1": -1.25, "O2": -1.23, "O3": -1.24, "O4": -1.25, "O5": -1.24, "O6": -1.24, "O7": -1.23, "O8": -1.23, "O9": -1.24, "O10": -1.25, "O11": -1.24, "O12": -1.25, "O13": -1.23, "O14": -1.23, "O15": -1.23, "O16": -1.25, "O17": -1.23, "O18": -1.23, "O19": -1.23, "O20": -1.21, "O21": -1.24, "O22": -1.24, "O23": -1.28, "O24": -1.25, "O25": -1.23, "O26": -1.23, "O27": -1.24, "O28": -1.23, "O29": -1.23, "O30": -1.24, "O31": -1.28, "O32": -1.21, "O33": -1.24, "O34": -1.24, "O35": -1.28, "O36": -1.27, "O37": -1.22, "O38": -1.21, "O39": -1.23}, "mean_basin_volumes_Å3": {"Bi": 20.7, "As": 7.6, "O": 14.4}}, "ground_state": {"method": "r²SCAN", "program": "our DFT code", "energy_above_hull_meV_per_atom": 30, "magnetic_order": "none"}, "notes_on_the_results": {"notes": ["The remaining notes are on the crystal's structure and ground state.", "The ground state's Fermi level lies about 0.3 eV above a gap of about 2.8 eV, with 2 electrons between them for every 65 atoms. A functional without exact exchange, or a high symmetry, can spread out a carrier that the real crystal traps."]}, "run_times": {"this_property": ["Our DFT code, r²SCAN single point with Bader charges (65 atoms, 90 k-points): 11 min on 16 vCPUs (Intel Xeon)."]}}